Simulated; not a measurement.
{"material": "C2/m TiO(20-1) on F-43m ZnTe(110)", "family": "metals on semiconductors and insulators", "design": {"substrate": "ZnTe", "film": "TiO", "fit": 1}, "method": "One abrupt interface between two stoichiometric slabs in vacuum, at 0 K, with the film strained to the substrate. Each crystal was relaxed beforehand in r²SCAN+rVV10 in VASP. The learned potential PET-MAD ranked its faces and endings, and with D3 chose the arrangement, and but for a ferromagnet set the film's thinning and inner displacements and each slab's far face, which DFT holds as they are. r²SCAN+rVV10 in our DFT code (PAW, 480 eV, dipole correction) relaxed up to 6 Å on each side of the interface, and the same atoms of each slab alone, for up to three pairs of endings. The values are those of the pair with the highest work of separation less what its two cuts cost in the potential. Band edges are those of the unstrained bulk crystals in HSE06, plus any spin–orbit shift from r²SCAN in VASP, lined up by the atoms' potentials in each slab's middle, and followed to the interface along any field there.", "check_against_measurements": {"summary": "The barriers were compared with published measurements on 249 pairs, whatever face was measured and with a pair's two barriers related by its measured gap, and were 0.45 eV off for electrons and 0.53 for holes (root mean square), with the largest misses on wide gaps. Their differences between two substrates under one metal beat predicting none, though for electrons only narrowly without the gaps of over 5 eV, but those between two metals on one substrate didn't: they were 0.44 eV off against 0.38, though 70% of those measured at 0.2 eV or more had the right sign. The works were compared with those of 62 pairs, mostly from liquid drops on ceramics or glass and then raised by 28% (the median by which the solid metals' calculated surface energies exceed their liquids' measured surface tensions), and were 0.76 J/m² too high on average, most of all on nitrides, SiC and diamond, and their differences were worse than predicting none (1.04 against 0.54 J/m²). The dipole is unchecked. Where two metals' barriers were calculated to differ by 0.65 eV or more, the measured difference was typically a third of that, so a ranking of metals is the calculation's, and may not hold in real contacts. The 25 electron barriers that were calculated at 0.6 eV or less, with 1.5 eV or more for holes, were 0.5 eV too low on average. About a fifth of the library was added after this comparison: most of its magnets, ordered alloys and semimetals, every crystal of over 24 atoms, and those with Pr, Nd or a noble gas. Eleven electron barriers with those metals, seven of them Cr's, were then 0.77 eV off, or 0.43 without Cr on BN, which was 2.2 eV too low. Three more were stopped unfinished.", "properties": {"electron barrier": {"bar": "missed, with an error in a change of substrate of 0.63 eV, against a bar of 0.40 and 1.31 for predicting no change", "least_change_taken_as_resolved": "0.65 eV"}, "hole barrier": {"bar": "missed, with an error in a change of substrate of 0.80 eV, against a bar of 0.40 and 1.71 for predicting no change", "least_change_taken_as_resolved": "0.8 eV"}}, "failed": {"a barrier's change between two metals on one substrate": "an error of 0.44 eV, against a bar of 0.40 and 0.38 for predicting no change", "work of separation": "an error in a change of 1.04 J/m², against a bar of 0.45 and 0.54 for predicting no change"}}, "known_limit": "Against measurements of liquid metals on crystals with a gap, this method's works of separation did worse than predicting no change. They are those of ideal, clean faces, and can be many times the measured ones, above all on diamond, SiC and nitrides. Where a line on other endings gives only their values, their warnings weren't printed. Such an ending may have a field, charge in its bands, next to no gap or rearranged atoms, as about half of those in a test of junctions did. Our DFT code often warns that a k-mesh, which is shifted off Γ, lacks the crystal's symmetry. For 107 bulk crystals with that warning, the HSE06 gaps were within 0.1 eV of VASP's. Its effect on the slabs is untested.", "warnings": ["Nothing tests whether the two crystals would react, or whether this interface could be grown. Other faces, endings or oxygen contents can give very different values."], "caution": "Some of these results are doubtful; see the notes after them.", "substrate": {"formula": "ZnTe", "space_group": "F-43m", "lattice_lengths_A": [6.085, 6.085, 6.085], "face": "(110)", "cells_in_the_ending": 1, "outer_planes_before_relaxing": "ZnTe, ZnTe at 2.2 Å", "hse06_gap_eV": 2.03, "spin_orbit_coupling_included": true, "bare_ionisation_energy_eV": 5.37, "bare_electron_affinity_eV": 3.33}, "film": {"formula": "TiO", "space_group": "C2/m", "lattice_lengths_A": [9.291, 4.128, 5.825], "face": "(20-1)", "cells_in_the_ending": 1, "outer_planes_before_relaxing": "Ti₃O₂, TiO₃ at 2.1 Å, Ti at 2.3 Å", "bare_work_function_eV": 2.89}, "fit": "2 cells of TiO(20-1) on 2 of ZnTe(110), with [010] along [1-10], in 52.4 Å² and 96 atoms; the film is strained by +4.2% and −3.0% in the plane and −0.7% along its normal", "values": {"electron_barrier_eV": 0.58, "hole_barrier_eV": 1.45, "work_of_separation_J_per_m2": 1.04, "shortest_distance_across_A": 2.75, "interface_dipole_eV": -1.02}, "standard_errors": {}, "definitions": {"electron_barrier_eV": "The substrate's conduction edge less the Fermi level.", "hole_barrier_eV": "The Fermi level less the substrate's valence edge.", "work_of_separation_J_per_m2": "The energy to part the interface into two relaxed slabs, with the film still strained.", "shortest_distance_across_A": "The shortest distance between an atom of the substrate and one of the film.", "interface_dipole_eV": "How far joining raises the film's levels against the substrate's, from where a common vacuum level puts them."}, "search": ["the learned potential PET-MAD, with D3's dispersion, relaxed 32 placings of 2 pairs of endings, and has a work of separation of 1.26 J/m² for this one", "ZnTe ends, before relaxing and in one cell of its face, in ZnTe, ZnTe at 2.2 Å", "TiO ends, before relaxing and in one cell of its face, in Ti₃O₂, TiO₃ at 2.1 Å, Ti at 2.3 Å"], "other_endings": ["in the same DFT with TiO ending in TiO₃, Ti at 0.3 Å, Ti₃O₂ at 2.2 Å, which ranks 0.56 J/m² behind: electron barrier 0.91 eV, hole barrier 1.12 eV, dipole −1.66 eV and work of separation 0.48 J/m²"], "bonding": "shortest distance across 2.75 Å (Ti–Zn, the film's atom first); contacts within 1.17 times their covalent radii and 0.7 Å of both atoms' shortest: Ti–Zn 7.6 per nm² at 2.75–2.81 Å, Ti–Te 15.3 per nm² at 2.84–3.13 Å", "structure": {"cell_A": [[4.303, 0.0, 0.0], [0.0, 12.171, 0.0], [0.0, 0.0, 44.8]], "symbols": "Zn Te Zn Te Zn Te Zn Te Zn Te Zn Te Zn Te Zn Te Zn Te Zn Te Zn Te Zn Te Zn Te Zn Te Zn Te Zn Te Zn Te Zn Te Ti O O O Ti O Ti Ti Ti O Ti O O O Ti O Ti Ti Ti O Ti O O O Ti O Ti Ti Ti O Ti O O O Ti O Ti Ti Ti O Ti O O O Ti O Ti Ti Ti O Ti O O O Ti O Ti Ti Ti O", "substrate_atoms": 36, "positions_from_the_learned_potential_A": [[4.3, 11.7, 8.0], [2.15, 4.4, 7.27], [2.15, 3.06, 9.53], [4.3, 1.53, 9.63], [0.0, 6.07, 11.78], [2.15, 4.55, 11.74], [2.15, 3.04, 13.9], [0.0, 1.52, 13.9], [0.0, 0.0, 16.05], [2.15, 4.56, 16.05], [2.15, 3.04, 18.21], [0.0, 1.52, 18.21], [4.28, 12.12, 20.27], [2.16, 4.55, 20.41], [1.78, 3.06, 22.55], [3.96, 1.54, 22.34], [4.2, 0.7, 24.81], [1.16, 3.8, 25.18], [4.3, 5.62, 8.0], [2.15, 10.49, 7.27], [2.15, 9.14, 9.53], [4.3, 7.61, 9.63], [0.0, 12.16, 11.78], [2.15, 10.63, 11.74], [2.15, 9.13, 13.9], [0.0, 7.61, 13.9], [0.0, 6.09, 16.05], [2.15, 10.65, 16.05], [2.15, 9.13, 18.21], [0.0, 7.61, 18.21], [0.03, 6.04, 20.27], [2.15, 10.64, 20.41], [2.52, 9.14, 22.55], [0.34, 7.63, 22.35], [0.17, 6.8, 24.81], [3.12, 9.89, 25.18], [3.22, 10.0, 37.42], [1.07, 1.9, 37.52], [3.22, 11.9, 37.49], [1.07, 9.8, 37.53], [3.21, 1.66, 37.4], [3.22, 9.9, 35.47], [3.22, 11.99, 35.44], [1.07, 1.73, 35.45], [1.07, 9.84, 35.47], [1.07, 11.88, 35.38], [3.22, 1.83, 33.49], [3.22, 11.92, 33.38], [1.07, 9.89, 33.39], [1.07, 1.76, 33.37], [1.07, 11.85, 33.27], [3.22, 1.78, 31.39], [1.08, 9.92, 31.35], [3.22, 11.9, 31.33], [1.07, 1.72, 31.33], [3.24, 9.86, 31.3], [1.09, 11.97, 29.37], [1.1, 9.88, 29.3], [1.04, 1.76, 29.27], [3.25, 11.88, 29.27], [1.02, 3.72, 29.2], [1.14, 11.87, 27.3], [1.0, 1.77, 27.21], [3.16, 3.73, 27.28], [3.28, 11.93, 27.21], [3.15, 1.77, 27.27], [1.07, 3.91, 37.42], [3.22, 7.99, 37.52], [1.07, 5.81, 37.49], [3.22, 3.71, 37.53], [1.06, 7.75, 37.4], [1.07, 3.82, 35.47], [1.07, 5.91, 35.44], [3.22, 7.81, 35.45], [3.22, 3.75, 35.47], [3.22, 5.8, 35.38], [1.07, 7.92, 33.49], [1.07, 5.83, 33.38], [3.22, 3.8, 33.39], [3.22, 7.85, 33.37], [3.22, 5.76, 33.27], [1.07, 7.87, 31.39], [3.21, 3.84, 31.34], [1.06, 5.82, 31.33], [3.23, 7.81, 31.33], [1.06, 3.78, 31.3], [3.2, 5.88, 29.35], [3.18, 3.8, 29.29], [3.24, 7.84, 29.27], [1.04, 5.8, 29.27], [3.26, 9.8, 29.21], [3.14, 5.79, 27.28], [3.26, 7.86, 27.22], [1.12, 9.81, 27.29], [1.0, 5.85, 27.21], [1.12, 7.86, 27.28]], "relaxed_positions_A": [[4.3, 11.7, 8.0], [2.15, 4.4, 7.27], [2.15, 3.06, 9.53], [4.3, 1.53, 9.63], [0.0, 6.07, 11.78], [2.15, 4.55, 11.74], [2.15, 3.04, 13.9], [0.0, 1.52, 13.9], [0.0, 0.0, 16.05], [2.15, 4.56, 16.05], [2.15, 3.04, 18.21], [0.0, 1.52, 18.21], [4.27, 12.13, 20.3], [2.16, 4.55, 20.4], [1.77, 3.06, 22.58], [3.96, 1.53, 22.37], [4.27, 0.66, 24.82], [1.16, 3.79, 25.2], [4.3, 5.62, 8.0], [2.15, 10.49, 7.27], [2.15, 9.14, 9.53], [4.3, 7.61, 9.63], [0.0, 12.16, 11.78], [2.15, 10.63, 11.74], [2.15, 9.13, 13.9], [0.0, 7.61, 13.9], [0.0, 6.09, 16.05], [2.15, 10.65, 16.05], [2.15, 9.13, 18.21], [0.0, 7.61, 18.21], [0.03, 6.04, 20.3], [2.14, 10.63, 20.4], [2.52, 9.14, 22.58], [0.34, 7.62, 22.38], [0.03, 6.74, 24.82], [3.13, 9.87, 25.2], [3.22, 10.05, 37.41], [1.07, 1.95, 37.51], [3.22, 11.95, 37.48], [1.06, 9.85, 37.52], [3.21, 1.71, 37.38], [3.22, 9.96, 35.45], [3.22, 12.05, 35.42], [1.07, 1.78, 35.44], [1.07, 9.89, 35.45], [1.07, 11.93, 35.36], [3.22, 1.88, 33.48], [3.22, 11.97, 33.36], [1.07, 9.94, 33.37], [1.07, 1.82, 33.36], [1.07, 11.9, 33.26], [3.22, 1.82, 31.38], [1.09, 9.96, 31.35], [3.24, 11.93, 31.32], [1.07, 1.76, 31.32], [3.24, 9.89, 31.28], [1.11, 11.99, 29.41], [1.11, 9.91, 29.28], [1.05, 1.75, 29.25], [3.25, 11.86, 29.26], [1.03, 3.68, 29.18], [1.14, 11.84, 27.35], [1.03, 1.71, 27.18], [3.15, 3.68, 27.3], [3.28, 11.88, 27.21], [3.15, 1.74, 27.25], [1.07, 3.97, 37.41], [3.22, 8.04, 37.51], [1.07, 5.86, 37.48], [3.22, 3.76, 37.52], [1.06, 7.8, 37.38], [1.07, 3.87, 35.45], [1.07, 5.96, 35.42], [3.22, 7.87, 35.44], [3.22, 3.81, 35.45], [3.22, 5.85, 35.36], [1.07, 7.97, 33.48], [1.07, 5.89, 33.36], [3.22, 3.85, 33.37], [3.22, 7.9, 33.36], [3.22, 5.82, 33.26], [1.07, 7.9, 31.38], [3.2, 3.88, 31.35], [1.05, 5.85, 31.32], [3.22, 7.84, 31.32], [1.05, 3.81, 31.28], [3.18, 5.9, 29.41], [3.18, 3.82, 29.28], [3.25, 7.83, 29.25], [1.04, 5.77, 29.26], [3.26, 9.76, 29.18], [3.15, 5.75, 27.35], [3.26, 7.8, 27.19], [1.14, 9.77, 27.3], [1.01, 5.79, 27.21], [1.14, 7.83, 27.25]], "largest_force_eV_per_A": 0.027}, "notes_on_the_results": {"warnings": ["The interface has rearranged, moving an atom of Te in ZnTe by 1.4 Å. The work includes that, and another search could end elsewhere."]}, "run_times": ["structure search with the learned potential PET-MAD and D3 (96 atoms): 171 s on 16 vCPUs (AMD EPYC).", "r²SCAN+rVV10 potentials and edges of a bulk crystal in our DFT code (2 atoms): 4 s on 16 vCPUs (AMD EPYC).", "HSE06 band edges of a bulk crystal in our DFT code (2 atoms): 26 s on 16 vCPUs (Intel Xeon).", "r²SCAN+rVV10 relaxation of a slab in our DFT code, 5 runs (36 to 96 atoms): 35 to 216 s each on 16 vCPUs (AMD EPYC, Intel Xeon).", "r²SCAN+rVV10 single point of a slab in our DFT code, 5 runs (36 to 96 atoms): 48 to 309 s each on 16 vCPUs (AMD EPYC, Intel Xeon)."]}